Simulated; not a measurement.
{"formula": "La2PtIn3", "space_group": "P6_3/mmc", "property": "Bader charges", "method": {"name": "r²SCAN, with Bader's analysis of the density", "program": "our DFT code", "known_error": "In our tests on over 100 crystals, our DFT code's and VASP's mean charges of an element differed by 0.01 e in the median, and by about 0.3 e at most, in perchlorates, where our DFT code's match a calculation with all the electrons."}, "notes": ["A Bader charge is not an oxidation state: in a salt it's usually smaller, and in an alloy it also counts how the atoms share the space.", "Our own script averages the atoms' charges, and gives any maximum of the density on a bond between two like atoms of a non-metal or metalloid to those atoms.", "Electrons between the atoms, as in an electride, count as an atom's unless the density has a maximum there.", "The values leave out spin–orbit coupling."], "structure": {"cell": {"a": 6.156, "c": 9.024}, "sites": [["La", "4f", "1/3", "2/3", 0.0712], ["Pt", "2a", 0, 0, 0], ["In", "6h", 0.8358, 0.6716, 0.25]], "relaxed_in": "r²SCAN", "starting_structure": "a guess, made by putting other elements into a known structure and scaling its cell"}, "values": {"mean_charges_e": {"La": 1.19, "Pt": -1.41, "In": -0.32}, "mean_basin_volumes_Å3": {"La": 24.4, "Pt": 27.3, "In": 24.0}}, "ground_state": {"method": "r²SCAN", "program": "our DFT code", "energy_above_hull_meV_per_atom": 131, "magnetic_order": "none"}, "run_times": {"this_property": ["Our DFT code, r²SCAN single point with Bader charges (12 atoms, 384 k-points): 32 s on 4 vCPUs (AMD EPYC)."]}}